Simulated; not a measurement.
{"film": "amorphous In–Ga–Zn oxide (In:Ga:Zn = 2:1:2)", "defect": "one Cl in place of an O", "series": "Cl atoms in place of O in amorphous In–Ga–Zn oxide (In:Ga:Zn = 2:1:2), from site to site", "method": "Plane-wave PAW DFT in our DFT code, at the one k-point (¼, ¼, ¼) and at the film's own fixed lattice. r²SCAN found the structures, with the middle of a smooth cutoff at 330 eV in the searches and then at 540 eV. HSE06, DD-PBE0 and HISS are single points at those structures, at 510 eV. DD-PBE0 has 1/ε∞ = 0.265 of exact exchange, by the film's calculated ε∞, and HISS is a double range-separated hybrid. An even number of electrons was relaxed without spin, and then tested for a lower magnetic state in r²SCAN, but not in the hybrids. \"HSE06, relaxed\" is no single point, but has each structure converged again in HSE06. At each charge DFT relaxed starting structures about the site. Where a first round of those gave a form of the wanted sort, with an even number of electrons, a learned potential proposed more. The lowest form of that sort was taken, which needn't be the lowest in the cell. Where hops were searched, it then settled, step by step, into any lower minimum that it reaches with its charge kept, either over less than 0.2 eV or, if that minimum is no hop away, by a way no higher than its lowest hop. The film wasn't annealed about it. At +1 it's the ion Cl⁻ at the chosen O's site, or within 2.5 Å of it. At −1, r²SCAN searched for a form that traps two further electrons on metals, of which one lies within 4.2 Å of that site or of the ion. Where there is none, or the level (+1/−1) lies over the conduction edge, it's a shallow donor as far as this search shows, and any such trap is at most metastable. Its starts had the ion at or beside its site, so that form and level are for an ion that has had no time to diffuse away. Parting into a neutral vacancy and a distant ion is often lower, and is estimated apart, where both were calculated. That adds the vacancy's formation energy to that of the added ion that is its cell's lowest in r²SCAN, with no interaction or barrier. Charge 0 wasn't searched, since all three traps of one electron that we tested gave it to the band in a larger cell. A hop moves the defect by over 1.5 Å, or changes which anions are bonded to each other. It keeps its charge all the way, and in r²SCAN has a barrier back of at least 0.15 eV. Ways on which the charge leaves for a band weren't aimed at, and don't count. A move of under 2.5 Å counts only if the ion both loses a metal and gains one. Changing places with an O was hardly searched. A hop may only cross the void that it's in, and leaving that can take several times as much, so the lowest doesn't show how mobile it is. Its hops were aimed at places between the film's atoms. Most leave its own site vacant, though an O may move in. Those by way of a second vacancy, which may be far lower, weren't searched. A hop's barrier is r²SCAN's highest saddle over the start, with no zero-point energy or correction for images. Where it has several, those within 0.1 eV of that one were tested too, and some lower ones, as where its prefactor is large. Its rate adds the waiting time over any of them that lengthens the wait by a quarter or more in some method. An untested one may still be the slowest. A rate is along that one way, and counts no time in any minimum but the start. A hop's end may fall further. A single hop may be undone, so these aren't the activation energies of diffusion. Climbing-image nudged elastic bands (NEBs) ran towards the likeliest neighbouring minima. A saddle was sought at each hump, and any that converged was relaxed down both sides, until saddles, or NEBs with no hump, joined the two ends, or a few rounds had run. The lowest hops found are given, with each sort of end in turn. Rates are from harmonic transition-state theory with quantum modes and no thermal expansion, times Skodje and Truhlar's tunnelling factor for a parabolic barrier. A prefactor is one saddle's rate divided by exp(−barrier/kT), so it includes the zero-point energy, which the barrier leaves out. Every method's rate has r²SCAN's prefactor, in which any other mode within 15 cm⁻¹ of zero counts as 15. The modes are the whole cell's, at the lower cutoff. Structures and charges are r²SCAN's. A way that was still unjoined after a few rounds of NEBs was dropped, unless those put it under every joined hop, in which case more were run. In, Ga and Zn count as bonded to O, F or N within 2.65, 2.35 and 2.5 Å, and to Cl within 0.35 more. Two anions are bonded within 2.1 Å, or 2.3 with Cl. A metal's count of O leaves out an added O₂. Its bond to O is broken or made if it passes that length by 0.15 Å on both sides.", "film's_making": "The film is modelled by 7 cubic, periodic and stoichiometric cells of 161 atoms, with no surface and no hydrogen of their own. A learned potential cooled each from a melt, at 10 K/ps from 1,900 to 700 K, at no pressure. 1 more of this film's cells was dropped for beginning to crystallise. r²SCAN relaxed the cells to zero pressure, though a cube keeps a shear stress of about 1 GPa, and aged them: it put a vacancy (neutral, and +2) or a proton at each O, or a hydride beside each metal atom, relaxed, undid that and relaxed again, and kept any form that was over 0.04 eV lower with no O–O or metal–metal bond. A wider search can still find lower ones. A sputtered or ALD film isn't made so, and its structure may differ.", "known_errors": "At 14 sites of seven such defects in two compositions, r²SCAN's search was repeated with about twice the starts and paths. Two, of F and Cl in an O's place, found lower starts and hadn't ended. Of the others' 14 lowest barriers, eight stayed within 0.05 eV, and six fell, by 3 to 23%, so a lower hop is often missed. Converged again in cells four times as large, in r²SCAN at the lower cutoff, 13 barriers moved by 0.06 eV (root mean square; 4% of their mean), and one of them by about 20%. Another, which moves 26 atoms, didn't converge there. At the same structures, 94 r²SCAN barriers, none of them O₂'s, differed in VASP by 0.05 eV (root mean square; 4% of their mean), and the oxide ion's by 9%. Against the RPA at the same structures, 131 barriers of F, Cl, N₂ and the oxide ion differed by 8% in r²SCAN, 4% in HSE06, 5% in DD-PBE0 and 14% in HISS (root mean squares, over their mean of 1.3 eV). These defects' prefactors weren't tested, and nor was the harmonic approximation.", "lab_check": "We know of no measured barrier or rate that is surely this defect's, so these values are unchecked.", "cell": {"atoms": "In28 Ga14 Zn28 O91", "side_Å": 12.82, "film's_density_g/cm³": 6.03}, "site": "cell 6, site 87 (In3Zn), an O that was chosen at random, apart from its cell's others", "charges": [{"charge": "+1", "start": {"it_is": "a chloride ion", "its_anions": [{"atom": "Cl", "its_metals_(and_how_many_O_each_has)": "Zn at 2.38 Å (3 O), In at 2.50 Å (5 O), In at 2.61 Å (5 O), In at 2.72 Å (5 O)", "Bader_charge_e": -0.65}]}, "search": "18 relaxations at neighbouring places, 6 NEBs and 3 saddles, some of which may be the same", "hops": [{"hop": "Cl changes places with an O", "its_move_Å": 2.96, "its_metals": {"kept": "In", "lost": "In2Zn", "gained": "InZn"}, "from_its_site_at_the_start_and_the_end_Å": [0.4, 3.1], "an_O_ends_within_1_Å_of_where_it_was": true, "saddles_on_the_way": 1, "film's_change": {"furthest_move": "Cl by 2.96 Å", "move_over_0.5_Å": "1 Cl, 5 O, 3 Zn and 1 In", "bonds_broken": "4 In–O, 1 Ga–O and 2 Zn–O", "bonds_made": "3 In–O, 1 Ga–O and 2 Zn–O"}, "saddle": {"its_unstable_mode_moves_most": "Cl", "its_anions": [{"atom": "Cl", "its_metals_(and_how_many_O_each_has)": "Zn at 2.34 Å (3 O), Zn at 2.56 Å (3 O), In at 2.81 Å (5 O)", "Bader_charge_e": -0.68}], "atoms_within_3.5_Å_of_the_moving_Cl_xyz": "Cl 0.00 0.00 0.00; Zn -1.85 1.43 -0.05; Zn 2.50 0.38 -0.40; O 0.17 -2.44 -1.10; In 0.30 -0.72 -2.70; O -0.62 2.90 0.01; Ga 0.71 2.62 1.30; O 2.29 1.91 0.74; O 0.07 1.64 2.72; O -2.67 0.66 1.59; O 2.23 0.40 -2.29; In 1.24 -2.94 0.83; In -1.68 -2.89 -0.16; Ga -1.50 0.76 2.98", "imaginary_wavenumber_cm⁻¹": 67}, "end": {"it_is": "a chloride ion", "its_anions": [{"atom": "Cl", "its_metals_(and_how_many_O_each_has)": "Zn at 2.32 Å (3 O), In at 2.63 Å (5 O), In at 2.94 Å (5 O)", "Bader_charge_e": -0.67}]}, "end_over_the_start_eV": {"r²SCAN": -1.43, "HSE06": -1.47, "DD-PBE0": -1.48, "HISS": -1.6, "HSE06, relaxed": -1.47}, "barrier_eV": {"r²SCAN": 1.63, "HSE06": 1.58, "DD-PBE0": 1.57, "HISS": 1.55, "HSE06, relaxed": 1.57}, "barrier's_range_across_methods": {"eV": 0.09, "percent_of_their_mean": 5}, "repeats": [{"method": "r²SCAN in VASP 6.6.1, with its usual PAW potentials (In_d, Ga_d, Zn, O and Cl), at 600 eV and at the same k-point and structures. Where a filled level lies within 0.5 eV of the conduction edge, the lower of a singlet and a triplet is taken. A charged cell's PBEsol start warns of BRMIX, as it begins from neutral atoms.", "barrier_eV": 1.72}], "zero-point_change_eV": 0.02, "rates": {"100 °C": {"prefactor_THz": 160.0, "log10_of_the_rate_per_second": {"r²SCAN": -7.8, "HSE06": -7.1, "DD-PBE0": -7.1, "HISS": -6.7, "HSE06, relaxed": -7.0}, "range_in_decades": 1.1}, "250 °C": {"prefactor_THz": 220.0, "log10_of_the_rate_per_second": {"r²SCAN": -1.4, "HSE06": -0.8, "DD-PBE0": -0.8, "HISS": -0.5, "HSE06, relaxed": -0.8}, "range_in_decades": 0.8}, "400 °C": {"prefactor_THz": 260.0, "log10_of_the_rate_per_second": {"r²SCAN": 2.2, "HSE06": 2.6, "DD-PBE0": 2.6, "HISS": 2.8, "HSE06, relaxed": 2.6}, "range_in_decades": 0.6}}}], "barriers_of_the_other_hops_that_were_found,_in_r²SCAN_at_the_lower_cutoff_eV": [1.69], "notes": ["r²SCAN's search also met a minimum 1.44 eV under the start, with the defect 3.0 Å away and 10 of the atoms moved by over 0.5 Å."]}], "note_on_the_runs": "A run of rough relaxations has up to four, with the time of all and the steps of the longest.", "run_times": ["rough r²SCAN relaxations of a search, in our DFT code, 5 runs (161 atoms): 476 to 1,748 s each on 4 vCPUs (AMD EPYC, Intel Xeon).", "rough r²SCAN bands, with their saddles and descents, in our DFT code, 6 runs (161 atoms): 209 to 2,465 s each on 4 vCPUs (AMD EPYC, Intel Xeon).", "r²SCAN saddle search and single point, in our DFT code (161 atoms): 410 s on 8 vCPUs (Intel Xeon).", "single points in HSE06, DD-PBE0, HISS, with the search for lower states, in our DFT code, 2 runs (161 atoms): 670 to 716 s each on 16 vCPUs (AMD EPYC).", "HSE06 saddle search and single point, in our DFT code (161 atoms): 617 s on 16 vCPUs (AMD EPYC).", "r²SCAN relaxation and single point, in our DFT code (161 atoms): 305 s on 8 vCPUs (Intel Xeon).", "HSE06 relaxation and single point, in our DFT code (161 atoms): 1,048 s on 16 vCPUs (Intel Xeon).", "the whole cell's rough r²SCAN force constants, by finite differences, in our DFT code (161 atoms): 176 s on one H100.", "the whole cell's rough r²SCAN force constants, by finite differences, in our DFT code (161 atoms): 11,115 s on 4 vCPUs (AMD EPYC)."]}